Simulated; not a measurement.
{"formula": "Ra2PdH6", "space_group": "Cmce", "property": "effective masses", "method": {"name": "r²SCAN without spin–orbit coupling or phonons, as the bare bands' conductivity masses, averaged over each edge's carriers at 300 K", "program": "The DFT code and BoltzTraP2 26.3.1", "known_error": "In our tests against HSE06 with spin–orbit coupling, r²SCAN's mean masses were 8% off for the electrons of 12 semiconductors and 13% off for the holes of nine, which were mostly too light."}, "notes": ["A carrier's mass is the harmonic mean over directions.", "The distance to the next band is the least at one k-point, among the states within 0.1 eV of the edge.", "Spin–orbit coupling on its heavy atoms can change the masses markedly.", "Values are capped at 50 mₑ. A heavier mass is only rough, and the interpolation's noise can make it far too light.", "Coordinates of k are in the reciprocal axes of the conventional cell.", "The remaining notes are on the crystal's structure and ground state.", "Nearly all the compounds of Ra from which the hull is built are copies of like elements' compounds, so a missing competing phase is likelier than usual.", "The gap in r²SCAN is typically 20 to 30% too narrow, by our tests."], "values": {"electron_mass_mₑ": 0.52, "electron_masses_by_direction_mₑ": {"along c": 0.37, "along b": 0.55, "along a": 0.78}, "electron_density_of_states_mass_mₑ": 1.1, "effective_density_of_conduction_states_at_300_K_per_cm3": 3.1e+19, "conduction_bottom_at": "near k = (1, 0, 0.43)", "distance_to_the_next_conduction_band_eV": 0.0, "hole_mass_mₑ": 0.95, "hole_masses_by_direction_mₑ": {"along c": 0.63, "along b": 0.64, "along a": "over 50"}, "hole_density_of_states_mass_mₑ": 10, "effective_density_of_valence_states_at_300_K_per_cm3": 8.2e+20, "valence_top_at": "near k = (0.08, 0.25, 0.25)", "distance_to_the_next_valence_band_eV": 0.0}, "structure": {"cell": {"a": 15.059, "b": 6.15, "c": 6.154}, "sites": [["Ra", "8d", 0.3587, 0, 0], ["Pd", "4a", 0, 0, 0], ["H", "8d", 0.1099, 0, 0], ["H", "8e", 0.25, 0.2501, 0.25], ["H", "8f", 0, 0.1909, 0.1913]], "relaxed_in": "r²SCAN", "starting_structure": "a guess, made by putting other elements into another crystal's structure, with its cell estimated from like compounds, by learned potentials and a fit to DFT's volumes"}, "ground_state": {"method": "r²SCAN", "program": "dft", "energy_above_hull_meV_per_atom": 0, "magnetic_order": "none"}, "notes_on_the_results": {"notes": ["The valence band comes within 0.02 eV of its top at a point near k = (1, 0.41, 0) too.", "Holes, whose edge lies at a point near k = (0.08, 0.25, 0.25): 0.63 mₑ along c, 0.64 along b and over 51 along a, with a harmonic mean of 0.95. Their band comes within 0.02 eV of that edge at a point near k = (1, 0.41, 0). Their density-of-states mass, with all bands and valleys, is 10.2 mₑ. At the edge's own wavevector, the next band lies 0.77 eV lower. Among the states within 0.1 eV of the edge, that vertical distance falls to zero."]}, "run_times": {"this_property": ["r²SCAN single point with band energies, 6 runs (18 atoms, 36 k-points): from 14 s (bands at 42 k-points) to 60 s (bands at 320 k-points) on 16 vCPUs, summing to 3.6 min.", "r²SCAN single point with band energies (18 atoms, 36 k-points, bands at 1 k-point): 24 s on 4 vCPUs (Intel Xeon).", "BoltzTraP2, band interpolation and Boltzmann transport (18 atoms, 5 bands, 777 irreducible k-points): 22 s on 4 vCPUs (AMD EPYC).", "Together these used 60 vCPU-minutes."]}}